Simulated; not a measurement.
{"formula": "Cu2At3", "space_group": "Imm2", "property": "orbital make-up of the electronic states", "method": {"name": "r²SCAN+rVV10, with Löwdin's projections of the states", "program": "our DFT code", "known_error": "In our tests on 61 crystals, our DFT code and VASP agreed within 0.05 eV on a centre and 1 point on a share nine times in ten, but another choice of orbitals often changes a share by 10 to 60% of itself, and typically moves a centre by 0.1 eV, or by 0.3 for an early metal's d and 0.7 for a metal's p."}, "notes": ["Our DFT code projects the states on free atoms' orbitals, made orthogonal by Löwdin's method, and our own script averages over energy, so counts and shares are approximate.", "A shell's centre is the mean energy of the middle 80% of its filled states, over all its element's atoms, and its marks are the means around their 10% and 90% points. Its count includes its share of the bonds, so a formally empty shell has one too.", "Energies are from the Fermi level, and states are counted down to −12 eV, or −17 for At 6p. A shell may have gaps between its marks, so its centre is a mean and needn't be a level. Weight in a distant band can pull a mark far out, and the centre too.", "Densities of states are of both spins, and are converged to about 5%, except beside narrow peaks and in dips. Those at the Fermi level are averaged over about 0.1 eV, so beside a steep edge they take in its tail.", "The rest of the states lies in shells that aren't named, such as most elements' outer s, or in no orbital, as between the atoms. Most metals' empty p shells aren't projected on, so their neighbours' counts and shares take in part of that weight.", "These states are calculated without spin–orbit coupling, which would split At 6p.", "The remaining notes are on the crystal's structure and ground state.", "Nearly all the compounds of At from which the hull is built are copies of like elements' compounds, so a missing competing phase is likelier than usual.", "Spin–orbit coupling, left out unless a result names it, is strong in At. In our r²SCAN tests it raised four astatides' formation energies by 0.2 eV per At atom, lowered KAtF₄'s by as much, and narrowed the astatides' gaps by up to 0.9 eV."], "caution": "The crystal's structure or ground state is in some doubt; see the notes after the results.", "structure": {"cell": {"a": 4.197, "b": 12.74, "c": 6.08}, "sites": [["Cu", "4d", 0, 0.1636, 0], ["At", "2a", 0, 0, 0.2602], ["At", "4d", 0, 0.3409, 0.2304]], "relaxed_in": "r²SCAN+rVV10", "starting_structure": "a guess, made by putting other elements into another crystal's structure, with its cell estimated from like compounds, by learned potentials and a fit to DFT's volumes"}, "values": {"filled_shells": {"Cu 3d": {"electrons_per_atom": 9.8, "centre_eV": -1.9, "lower_mark_eV": -3.1, "upper_mark_eV": -0.8}, "At 6p": {"electrons_per_atom": 5.3, "centre_eV": -2.59, "lower_mark_eV": -4.5, "upper_mark_eV": -0.5}}, "states_at_the_fermi_level_per_eV_per_atom": 0.73, "mean_states_per_eV_per_atom_in_ranges_from_the_fermi_level": {"−1.5 to 0 eV": 1.45, "−0.3 to 0 eV": 1.0, "0 to 0.3 eV": 0.53, "0 to 1.5 eV": 0.13}, "shares_at_the_fermi_level_percent": {"At 6p": 65, "Cu 3d": 33, "the rest": 2}, "states_at_the_fermi_level_per_eV_per_atom_of_its_element": {"Cu 3d": 0.61, "At 6p": 0.79}}, "ground_state": {"method": "r²SCAN+rVV10", "program": "our DFT code", "energy_above_hull_meV_per_atom": 5, "magnetic_order": "none"}, "notes_on_the_results": {"notes": ["Within 1.5 eV of the Fermi level the density of states, per eV and atom and averaged over about 0.1 eV, is highest (2.06) at −1.20 eV. It stays above half of that from −2.08 to −0.18 eV, which reaches beyond those 1.5 eV. Within 1.5 eV of the Fermi level it is lowest (0.000) at +1.40 eV.", "The remaining notes are on the crystal's structure and ground state.", "An estimate puts this formula's other structure higher. It rests on a stored DFT result in our DFT code's r²SCAN, shifted by a fit to the scale of our DFT code's r²SCAN+rVV10. Only the shift depends on a structure that a learned potential relaxed.", "Spin–orbit coupling takes the ground state's density of states at the Fermi level from 0.73 to 0.50 per eV per atom. So large a change may come from a sharp peak, and is then unreliable."]}, "run_times": {"this_property": ["Our DFT code, r²SCAN+rVV10 single point with density of states (5 atoms, 9×9×9 k-mesh, 17×17×17 k-mesh for the density of states): 97 s on 16 vCPUs (Intel Xeon)."]}}